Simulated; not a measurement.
{"film": "amorphous In–Ga–Zn oxide (In:Ga:Zn = 4:2:3)", "defect": "one F in place of an O", "series": "F atoms in place of O in amorphous In–Ga–Zn oxide (In:Ga:Zn = 4:2:3), from site to site", "method": "Plane-wave PAW DFT in our DFT code, at the one k-point (¼, ¼, ¼) and at the film's own fixed lattice. r²SCAN found the structures, with the middle of a smooth cutoff at 330 eV in the searches and then at 540 eV. HSE06, DD-PBE0 and HISS are single points at those structures, at 510 eV. DD-PBE0 has 1/ε∞ = 0.267 of exact exchange, by the film's calculated ε∞, and HISS is a double range-separated hybrid. An even number of electrons was relaxed without spin, and then tested for a lower magnetic state in r²SCAN, but not in the hybrids. \"HSE06, relaxed\" is no single point, but has each structure converged again in HSE06. At each charge DFT relaxed starting structures about the site. Where a first round of those gave a form of the wanted sort, with an even number of electrons, a learned potential proposed more. The lowest form of that sort was taken, which needn't be the lowest in the cell. Where hops were searched, it then settled, step by step, into any lower minimum that it reaches with its charge kept, either over less than 0.2 eV or, if that minimum is no hop away, by a way no higher than its lowest hop. The film wasn't annealed about it. At +1 it's the ion F⁻ at the chosen O's site, or within 2.5 Å of it. At −1, r²SCAN searched for a form that traps two further electrons on metals, of which one lies within 4.2 Å of that site or of the ion. Where there is none, or the level (+1/−1) lies over the conduction edge, it's a shallow donor as far as this search shows, and any such trap is at most metastable. Its starts had the ion at or beside its site, so that form and level are for an ion that has had no time to diffuse away. Parting into a neutral vacancy and a distant ion is often lower, and is estimated apart, where both were calculated. That adds the vacancy's formation energy to that of the added ion that is its cell's lowest in r²SCAN, with no interaction or barrier. Charge 0 wasn't searched, since all three traps of one electron that we tested gave it to the band in a larger cell. A hop moves the defect by over 1.5 Å, or changes which anions are bonded to each other. It keeps its charge all the way, and in r²SCAN has a barrier back of at least 0.15 eV. Ways on which the charge leaves for a band weren't aimed at, and don't count. A move of under 2.5 Å counts only if the ion both loses a metal and gains one. Changing places with an O was hardly searched. A hop may only cross the void that it's in, and leaving that can take several times as much, so the lowest doesn't show how mobile it is. Its hops were aimed at places between the film's atoms. Most leave its own site vacant, though an O may move in. Those by way of a second vacancy, which may be far lower, weren't searched. A hop's barrier is r²SCAN's highest saddle over the start, with no zero-point energy or correction for images. Where it has several, those within 0.1 eV of that one were tested too, and some lower ones, as where its prefactor is large. Its rate adds the waiting time over any of them that lengthens the wait by a quarter or more in some method. An untested one may still be the slowest. A rate is along that one way, and counts no time in any minimum but the start. A hop's end may fall further. A single hop may be undone, so these aren't the activation energies of diffusion. Climbing-image nudged elastic bands (NEBs) ran towards the likeliest neighbouring minima. A saddle was sought at each hump, and any that converged was relaxed down both sides, until saddles, or NEBs with no hump, joined the two ends, or a few rounds had run. The lowest hops found are given, with each sort of end in turn. Rates are from harmonic transition-state theory with quantum modes and no thermal expansion, times Skodje and Truhlar's tunnelling factor for a parabolic barrier. A prefactor is one saddle's rate divided by exp(−barrier/kT), so it includes the zero-point energy, which the barrier leaves out. Every method's rate has r²SCAN's prefactor, in which any other mode within 15 cm⁻¹ of zero counts as 15. The modes are the whole cell's, at the lower cutoff. Structures and charges are r²SCAN's. A way that was still unjoined after a few rounds of NEBs was dropped, unless those put it under every joined hop, in which case more were run. In, Ga and Zn count as bonded to O, F or N within 2.65, 2.35 and 2.5 Å, and to Cl within 0.35 more. Two anions are bonded within 2.1 Å, or 2.3 with Cl. A metal's count of O leaves out an added O₂. Its bond to O is broken or made if it passes that length by 0.15 Å on both sides.", "film's_making": "The film is modelled by 6 cubic, periodic and stoichiometric cells of 168 atoms, with no surface and no hydrogen of their own. A learned potential cooled each from a melt, at 10 K/ps from 1,900 to 700 K, at no pressure. 2 more of this film's cells were dropped for beginning to crystallise. r²SCAN relaxed the cells to zero pressure, though a cube keeps a shear stress of about 1 GPa, and aged them: it put a vacancy (neutral, and +2) or a proton at each O, or a hydride beside each metal atom, relaxed, undid that and relaxed again, and kept any form that was over 0.04 eV lower with no O–O or metal–metal bond. A wider search can still find lower ones. A sputtered or ALD film isn't made so, and its structure may differ.", "known_errors": "At 14 sites of seven such defects in two compositions, r²SCAN's search was repeated with about twice the starts and paths. Two, of F and Cl in an O's place, found lower starts and hadn't ended. Of the others' 14 lowest barriers, eight stayed within 0.05 eV, and six fell, by 3 to 23%, so a lower hop is often missed. Converged again in cells four times as large, in r²SCAN at the lower cutoff, 13 barriers moved by 0.06 eV (root mean square; 4% of their mean), and one of them by about 20%. Another, which moves 26 atoms, didn't converge there. At the same structures, 94 r²SCAN barriers, none of them O₂'s, differed in VASP by 0.05 eV (root mean square; 4% of their mean), and the oxide ion's by 9%. Against the RPA at the same structures, 131 barriers of F, Cl, N₂ and the oxide ion differed by 8% in r²SCAN, 4% in HSE06, 5% in DD-PBE0 and 14% in HISS (root mean squares, over their mean of 1.3 eV). These defects' prefactors weren't tested, and nor was the harmonic approximation.", "lab_check": "We know of no measured barrier or rate that is surely this defect's, so these values are unchecked.", "cell": {"atoms": "In32 Ga16 Zn24 O96", "side_Å": 13.0, "film's_density_g/cm³": 6.04}, "site": "cell 3, site 76 (In4), an O that was chosen at random, apart from its cell's others, though its defect then led to a lower form of the cell", "charges": [{"charge": "+1", "start": {"it_is": "a fluoride ion", "its_anions": [{"atom": "F", "its_metals_(and_how_many_O_each_has)": "In at 2.18 Å (5 O), In at 2.32 Å (5 O), In at 2.42 Å (4 O), In at 2.46 Å (5 O)", "Bader_charge_e": -0.81}]}, "search": "18 relaxations at neighbouring places, 17 NEBs and 17 saddles, some of which may be the same", "hops": [{"hop": "F moves to another place", "its_move_Å": 2.42, "its_metals": {"kept": "In2", "lost": "In2", "gained": "Zn"}, "from_its_site_at_the_start_and_the_end_Å": [0.1, 2.4], "an_O_ends_within_1_Å_of_where_it_was": false, "saddles_on_the_way": 2, "film's_change": {"furthest_move": "O by 2.45 Å", "move_over_0.5_Å": "5 O, 1 F, 1 Ga and 2 Zn", "bonds_broken": "6 In–O and 2 Zn–O", "bonds_made": "5 In–O, 2 Ga–O and 1 Zn–O"}, "saddle": {"its_unstable_mode_moves_most": "F", "its_anions": [{"atom": "F", "its_metals_(and_how_many_O_each_has)": "In at 2.06 Å (5 O), In at 2.14 Å (4 O)", "Bader_charge_e": -0.8}], "atoms_within_3.5_Å_of_the_moving_F_xyz": "F 0.00 0.00 0.00; In 1.35 1.54 -0.13; In -1.24 -1.74 -0.06; O -2.49 -0.14 -0.63; O 2.51 0.00 0.93; O 0.56 -2.68 0.23; O -0.52 2.48 -1.09; In -1.54 1.00 -2.28; O 0.79 2.72 1.64; O 2.67 0.89 -1.79; Ga 2.15 -1.16 2.35; Zn -1.03 -0.96 3.14; O 0.90 -1.81 -2.85", "imaginary_wavenumber_cm⁻¹": 123}, "end": {"it_is": "a fluoride ion", "its_anions": [{"atom": "F", "its_metals_(and_how_many_O_each_has)": "In at 2.18 Å (5 O), In at 2.27 Å (4 O), Zn at 2.48 Å (4 O)", "Bader_charge_e": -0.81}]}, "end_over_the_start_eV": {"r²SCAN": 1.07, "HSE06": 1.11, "DD-PBE0": 1.14, "HISS": 1.23, "HSE06, relaxed": 1.13}, "barrier_eV": {"r²SCAN": 1.4, "HSE06": 1.42, "DD-PBE0": 1.45, "HISS": 1.55, "HSE06, relaxed": 1.44}, "barrier's_range_across_methods": {"eV": 0.15, "percent_of_their_mean": 10}, "zero-point_change_eV": -0.02, "rates": {"100 °C": {"prefactor_THz": 10.0, "log10_of_the_rate_per_second": {"r²SCAN": -5.9, "HSE06": -6.2, "DD-PBE0": -6.5, "HISS": -7.9, "HSE06, relaxed": -6.5}, "range_in_decades": 2.0}, "250 °C": {"prefactor_THz": 9.5, "log10_of_the_rate_per_second": {"r²SCAN": -0.5, "HSE06": -0.7, "DD-PBE0": -1.0, "HISS": -2.0, "HSE06, relaxed": -0.9}, "range_in_decades": 1.5}, "400 °C": {"prefactor_THz": 9.3, "log10_of_the_rate_per_second": {"r²SCAN": 2.5, "HSE06": 2.3, "DD-PBE0": 2.1, "HISS": 1.4, "HSE06, relaxed": 2.2}, "range_in_decades": 1.1}}}], "barriers_of_the_other_hops_that_were_found,_in_r²SCAN_at_the_lower_cutoff_eV": [2.05, 2.25, 2.47, 2.53], "notes": ["r²SCAN's search also met a minimum 0.27 eV under the start, with the defect 3.1 Å away and 2 of the atoms moved by over 0.5 Å."]}], "note_on_the_runs": "A run of rough relaxations has up to four, with the time of all and the steps of the longest.", "run_times": ["rough r²SCAN relaxations of a search, in our DFT code, 5 runs (168 atoms): 254 to 1,353 s each on 4 vCPUs (AMD EPYC, Intel Xeon).", "rough r²SCAN bands, with their saddles and descents, in our DFT code, 17 runs (168 atoms): 354 to 3,386 s each on 4 vCPUs (AMD EPYC, Intel Xeon).", "r²SCAN saddle search and single point, in our DFT code (168 atoms): 289 s on 8 vCPUs (AMD EPYC).", "single points in HSE06, DD-PBE0, HISS, with the search for lower states, in our DFT code, 2 runs (168 atoms): 41 to 74 s each on one H100.", "HSE06 saddle search and single point, in our DFT code (168 atoms): 36 s on one H100.", "r²SCAN relaxation and single point, in our DFT code (168 atoms): 308 s on 8 vCPUs (Intel Xeon).", "HSE06 relaxation and single point, in our DFT code (168 atoms): 24 s on one H100.", "the whole cell's rough r²SCAN force constants, by finite differences, in our DFT code, 2 runs (168 atoms): 202 to 217 s each on one H100."]}